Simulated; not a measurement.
{"formula": "Fr2RuCl6", "space_group": "Fm-3m", "property": "magnetic ground state among collinear orders", "method": {"name": "r²SCAN+rVV10", "program": "dft", "known_error": "On insulators without a U in our tests, it told rightly whether a magnet has a net moment or is an antiferromagnet in 124 of 135, missed measured ordered moments by 0.4 μB on average, and gave an order to 9 of 22 that really have none."}, "notes": ["The moments are spins alone, and a site's is that within a sphere whose radius is about 0.4 of its atom's shortest bond. That holds only a third to three quarters of a 4d or 5d ion's spin.", "Nearly all the compounds of Fr from which the hull is built are copies of like elements' compounds, so a missing competing phase is likelier than usual.", "Without a U, the gap in r²SCAN+rVV10 of a compound with moments on an open d shell can be several times too narrow."], "caution": "Some of these results are doubtful; see the notes after them.", "structure": {"cell": {"a": 10.28}, "sites": [["Fr", "8c", 0.25, 0.25, 0.25], ["Ru", "4a", 0, 0, 0], ["Cl", "24e", 0.228, 0, 0]], "relaxed_in": "r²SCAN+rVV10", "starting_structure": "a guess, made by putting other elements into another crystal's structure, with its cell estimated from like compounds, by learned potentials and a fit to DFT's volumes"}, "values": {"magnetic_order": "ferromagnetic", "kind_of_order_is_decided_in_this_method": false, "net_moment_μB_per_formula_unit": 2.0, "magnetisation_T": 0.086, "site_moments_μB": {"Ru": 1.35, "Cl": 0.05}, "list_of_orders_from_another_structure_or_filling": [{"order": "parallel spins", "energy_meV_per_magnetic_atom": 0}, {"order": "spins opposed in half of the Ru–Ru pairs at 7.27 Å", "energy_meV_per_magnetic_atom": 0.9}, {"order": "spins opposed in 2/3 of the Ru–Ru pairs at 7.27 Å", "energy_meV_per_magnetic_atom": 31}]}, "ground_state": {"method": "r²SCAN+rVV10", "program": "dft", "energy_above_hull_meV_per_atom": 0}, "notes_on_the_results": {"notes": ["Opposed spins lay about as low or lower in the rougher runs, and that order may not have been relaxed in the structure by which parallel spins then gained, so the kind of order isn't decided.", "By their coarse meshes of k-points, the list's energies can be several meV off.", "The runs in the list of orders had another structure, spin state or filling of the orbitals than the ground state, so their energies don't measure the coupling of its spins.", "This is the lowest state found from 11 collinear starts. The list's distances and energies, per Ru, are from rougher runs with fewer k-points, on one structure close to the final one. With the two compared states relaxed and with the full k-points, the best other state (spins opposed in 2/3 of the pairs at 7.27 Å) lies 12.1 meV per Ru higher.", "Parallel spins gain 117 meV per Ru on leaving the crystal's symmetry, under which the electrons share a degenerate level's orbitals equally. That comes from filling some of those orbitals rather than others, together with the distortion, and mostly from the filling if the atoms hardly move.", "Its bands and formation energy have no values with spin–orbit coupling, since the further runs for that didn't find the crystal's gap again, even without the coupling.", "The sizes of their spin moments in μB with the coupling, and in brackets without it, are: Ru 1.35 (1.32), net 1.99 (2.00) per formula unit.", "The ground state leaves out spin–orbit coupling, which is strong on Ru, and can change or remove the moments, and with them the order and any gap."]}}